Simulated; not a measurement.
{"formula": "Ba5Ru2O10", "space_group": "C222_1", "property": "Bader charges", "method": {"name": "r²SCAN, with Bader's analysis of the density", "program": "our DFT code", "known_error": "In our tests on over 100 crystals, our DFT code's and VASP's mean charges of an element differed by 0.01 e in the median, and by about 0.3 e at most, in perchlorates, where our DFT code's match a calculation with all the electrons."}, "notes": ["Sites are numbered by element in the order of the structure's list, and are given only where an element's atoms differ by 0.05 e or more.", "A Bader charge is not an oxidation state: in a salt it's usually smaller, and in an alloy it also counts how the atoms share the space.", "Our own script averages the atoms' charges, and gives any maximum of the density on a bond between two like atoms of a non-metal or metalloid to those atoms.", "The remaining notes are on the crystal's structure and ground state.", "r²SCAN can choose the wrong magnetic order, or give one to a crystal that really has none."], "caution": "The crystal's structure or ground state is in some doubt; see the notes after the results.", "structure": {"cell": {"a": 5.976, "b": 10.368, "c": 17.887}, "sites": [["Ba", "4b", 0, 0.1651, 0.25], ["Ba", "8c", 0.0038, 0.4985, 0.1346], ["Ba", "8c", 0.0288, 0.1625, 0.4851], ["Ru", "8c", 0.0028, 0.168, 0.8262], ["O", "4a", 0.6194, 0, 0], ["O", "4b", 0, 0.6843, 0.25], ["O", "8c", 0.0171, 0.0131, 0.8817], ["O", "8c", 0.2216, 0.095, 0.748], ["O", "8c", 0.2242, 0.2465, 0.6156], ["O", "8c", 0.2386, 0.2429, 0.8817]], "relaxed_in": "r²SCAN", "starting_structure": "a guess, made by putting other elements into another crystal's structure, and relaxing or resizing it with learned potentials"}, "values": {"mean_charges_e": {"Ba": 1.57, "Ru": 2.03, "O": -1.19}, "charges_of_unlike_sites_e": {"Ba1": 1.63, "Ba2": 1.58, "Ba3": 1.54, "O1": -1.43, "O2": -1.18, "O3": -1.15, "O4": -1.18, "O5": -1.15, "O6": -1.17}, "mean_basin_volumes_Å3": {"Ba": 23.4, "Ru": 9.7, "O": 14.1}}, "ground_state": {"method": "r²SCAN", "program": "our DFT code", "energy_above_hull_meV_per_atom": 0, "magnetic_order": "antiferromagnetic"}, "notes_on_the_results": {"notes": ["The remaining notes are on the crystal's structure and ground state.", "The crystal's relaxation began in space group Cmc2_1 with 34 atoms in the primitive cell, and didn't keep that symmetry.", "Without a U, the gap in r²SCAN of a compound with moments on an open d shell can be several times too narrow.", "The ground state leaves out spin–orbit coupling, which is strong on Ru, and can change or remove the moments, and with them the order and any gap."]}, "run_times": {"this_property": ["Our DFT code, r²SCAN single point with Bader charges (68 atoms, 40 k-points, spin-polarised): 5.9 min on 16 vCPUs (AMD EPYC)."]}}